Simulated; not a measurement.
{"material": "Ia-3 Lu₂O₃(110) on Ia-3 Y₂O₃(110)", "family": "junctions of semiconductors and insulators", "design": {"substrate": "Y2O3", "film": "Lu2O3", "fit": 1}, "method": "One abrupt interface between two stoichiometric slabs in vacuum, at 0 K, with the film strained to the substrate. Indices are on the axes of each space group's standard setting. Each crystal was relaxed beforehand in r²SCAN+rVV10 in VASP. The learned potential PET-MAD ranked its faces and endings, and with D3 chose the arrangement, and but for magnetic metals and some other magnets set the film's thinning and inner displacements and each slab's far face, which DFT holds as they are. r²SCAN+rVV10 in our DFT code (PAW, 480 eV, dipole correction) relaxed up to 6 Å on each side of the interface, and the same atoms of each slab alone, for up to three pairs of endings. The values are those of the pair with the highest work of separation less the cost of its two cuts, which is the potential's less what the bare slabs gain in DFT. Band edges are those of the unstrained bulk crystals in HSE06, plus any spin–orbit shift from r²SCAN in VASP, lined up by the atoms' potentials in each slab's middle, and followed to the interface along any field there.", "check_against_measurements": {"summary": "The valence offsets were compared with published measurements on 103 pairs, whatever face was measured, and the conduction offsets on 40, many of them derived from measured gaps. They were 0.91 and 0.93 eV off (root mean square). Half of the valence offsets were within 0.38 eV, but 19 missed by over 1 eV, and the worst by 3.9 eV. Sorted afterwards, those with a face that is said to be made neutral by a partly filled plane, or with a warning of a field, did no better than predicting no change, and those with a gap of over 6 eV were about 1.2 eV off. The work and the dipole are unchecked. About a fifth of the library was added after this comparison: most of its magnets, ordered alloys and semimetals, every crystal of over 24 atoms, and those with Pr, Nd or a noble gas.", "properties": {"valence offset": {"bar": "missed, with a mean error in a change of 0.92 eV, against a bar of 0.35 and 1.76 for predicting no change", "least_change_taken_as_resolved": "0.95 eV"}, "conduction offset": {"bar": "missed, with a mean error in a change of 0.70 eV, against a bar of 0.35 and 1.42 for predicting no change", "least_change_taken_as_resolved": "0.95 eV"}}}, "warnings": ["The 4f electrons of Lu are held in the core, as for a trivalent atom, by pslibrary's PAW files with an added f projector that was set by agreement with VASP.", "Only those faces of Y₂O₃ that have small cells were tried, so it may have one of lower energy.", "Only those faces of Lu₂O₃ that have small cells were tried, so it may have one of lower energy.", "Nothing tests how far the two crystals would react in time, or whether this interface could be grown. Other faces, endings or oxygen contents can give very different values."], "caution": "Some of these results are doubtful; see the notes after them.", "substrate": {"formula": "Y2O3", "space_group": "Ia-3", "face": "(110)", "cells_in_the_ending": 1, "outer_planes_before_relaxing": "Y₃O₃, YO₃ at 0.4 Å, YO₃ at 1.9 Å, Y₃O₂ at 2.2 Å", "on_the_relaxed_bare_face": "each element's outermost atom lies at a depth of 0.0 Å for O and 0.1 Å for Y", "hse06_gap_eV": 5.68, "r2scan_rvv10_gap_without_spin_orbit_coupling_eV": 4.61, "spin_orbit_coupling_included": true, "bare_ionisation_energy_eV": 5.92, "bare_electron_affinity_eV": 0.25}, "film": {"formula": "Lu2O3", "space_group": "Ia-3", "face": "(110)", "cells_in_the_ending": 1, "outer_planes_before_relaxing": "LuO₃, Lu₃O₂ at 0.4 Å, O at 0.6 Å, Lu₃O₃ at 2.0 Å", "on_the_relaxed_bare_face": "each element's outermost atom lies at a depth of 0.0 Å for O and 0.2 Å for Lu", "note": "The lattice lengths are the unstrained crystal's, and the bare levels the strained film's.", "hse06_gap_eV": 5.72, "r2scan_rvv10_gap_without_spin_orbit_coupling_eV": 4.64, "spin_orbit_coupling_included": true, "bare_ionisation_energy_eV": 6.27, "bare_electron_affinity_eV": 0.55}, "fit": "1 cell of Lu₂O₃(110) on 1 of Y₂O₃(110), with [1-1-1] along [1-1-1], in 79.2 Å² and 200 atoms; the film is strained by +3.4% and +3.4% in the plane and −2.6% along its normal", "values": {"valence_offset_eV": 0.2, "conduction_offset_eV": 0.24, "work_of_separation_J_per_m2": 3.19, "shortest_distance_across_A": 2.17, "interface_dipole_eV": 0.55, "alignment": "staggered (type II), with the lower conduction edge in Y₂O₃ and the higher valence edge in Lu₂O₃"}, "standard_errors": {"work_of_separation_J_per_m2": 0.01, "valence_offset_eV": 0.01, "conduction_offset_eV": 0.01, "interface_dipole_eV": 0.16}, "definitions": {"valence_offset_eV": "The film's valence edge less the substrate's.", "conduction_offset_eV": "The film's conduction edge less the substrate's.", "work_of_separation_J_per_m2": "The energy to part the interface into two relaxed slabs, with the film still strained.", "shortest_distance_across_A": "The shortest distance between an atom of the substrate and one of the film.", "interface_dipole_eV": "How far joining raises the film's levels against the substrate's, from where a common vacuum level puts them.", "standard_errors": "Rough allowances for tied endings, a field in a slab, charge in r²SCAN's bands or a semimetal's gap on the k-mesh. They aren't statistical, and leave out the method's own error."}, "search": ["the learned potential PET-MAD, with D3's dispersion, relaxed 128 placings of 4 pairs of endings, and has a work of separation of 3.14 J/m² for this one", "Y₂O₃ ends, before relaxing and in one cell of its face, in Y₃O₃, YO₃ at 0.4 Å, YO₃ at 1.9 Å, Y₃O₂ at 2.2 Å", "Lu₂O₃ ends, before relaxing and in one cell of its face, in LuO₃, Lu₃O₂ at 0.4 Å, O at 0.6 Å, Lu₃O₃ at 2.0 Å"], "other_endings": ["in the same DFT with Y₂O₃ ending in YO₃, Y₃O₂ at 0.4 Å, O at 0.6 Å, Y₃O₃ at 2.1 Å and Lu₂O₃ ending in Lu₃O₃, LuO₃ at 0.4 Å, LuO₃ at 1.8 Å, Lu₃O₂ at 2.2 Å, which ranks 0.02 J/m² behind: valence offset +0.23 eV, conduction offset +0.26 eV, dipole +0.22 eV and work of separation 3.17 J/m², with a bare ionisation energy of 6.10 eV for Y₂O₃, a bare ionisation energy of 6.09 eV for Lu₂O₃ and Lu–O nearest across (its joined cell's furthest atom, of O, moved 0.05 Å)", "in the same DFT with Y₂O₃ ending in YO₃, Y₃O₂ at 0.4 Å, O at 0.6 Å, Y₃O₃ at 2.1 Å, which ranks 0.27 J/m² behind: valence offset +0.16 eV, conduction offset +0.20 eV, dipole +0.33 eV and work of separation 2.92 J/m², with a bare ionisation energy of 6.10 eV for Y₂O₃ and Lu–O nearest across (its joined cell's furthest atom, of O, moved 0.31 Å)", "another pair of endings ties with the first, in this ranking or in the potential's alone, so its values could have come first"], "bonding": "shortest distance across 2.17 Å (Lu–O, the film's atom first); contacts within 1.17 times their covalent radii and 0.7 Å of both atoms' shortest: Lu–O 7.6 per nm² at 2.17–2.26 Å, O–Y 7.6 per nm² at 2.24–2.32 Å", "structure": {"cell_A": [[9.167, 0.0, 0.0], [-3.056, 8.643, 0.0], [0.0, 0.0, 50.4]], "symbols": "O Y O O Y Y O O Y O Y O O O Y Y O O O Y O Y O O Y Y O O Y O Y O O O Y Y O O O Y O Y O O Y Y O O Y O Y O O O Y Y O O O Y O Y O O Y Y O O Y O Y O O O Y Y O O O Y O Y O O Y Y O O Y O Y O O O Y Y O O O Y Lu O O O Lu Lu O O O Lu O Lu O O Lu Lu O O Lu O Lu O O O Lu Lu O O O Lu O Lu O O Lu Lu O O Lu O Lu O O O Lu Lu O O O Lu O Lu O O Lu Lu O O Lu O Lu O O O Lu Lu O O O Lu O Lu O O Lu Lu O O Lu O Lu O O O Lu Lu O O O Lu O Lu O O Lu Lu O O Lu O", "substrate_atoms": 100, "positions_from_the_learned_potential_A": [[0.86, 4.26, 7.67], [4.31, 0.22, 7.86], [3.83, 2.34, 7.74], [6.65, 5.92, 7.89], [1.54, 2.23, 8.04], [4.61, 6.53, 8.07], [2.45, 6.98, 7.93], [-0.66, 1.96, 8.24], [-1.24, 4.17, 8.22], [2.27, 0.02, 8.28], [1.72, 5.35, 9.38], [5.25, 7.83, 9.62], [5.25, 0.82, 9.68], [4.04, 5.23, 9.66], [4.41, 3.0, 9.77], [-1.72, 7.27, 9.69], [6.6, 3.38, 9.91], [2.09, 3.11, 9.96], [-0.47, 5.4, 9.92], [7.48, 1.26, 10.02], [-0.73, 8.54, 11.33], [4.38, 6.63, 11.45], [2.06, 6.44, 11.4], [-0.46, 2.31, 11.6], [-1.51, 4.33, 11.67], [4.58, 0.0, 11.68], [6.59, 6.34, 11.73], [4.05, 2.21, 11.9], [1.74, 2.03, 11.9], [6.85, 0.08, 11.99], [-1.33, 7.42, 13.29], [6.58, 3.24, 13.37], [4.05, 5.59, 13.38], [-0.47, 5.26, 13.45], [1.73, 5.68, 13.53], [7.84, 1.36, 13.53], [2.06, 3.47, 13.62], [0.86, 7.84, 13.69], [0.86, 0.81, 13.7], [4.38, 3.38, 13.78], [3.92, 8.64, 15.08], [7.44, 4.46, 15.16], [-2.33, 6.71, 15.17], [3.78, 1.84, 15.32], [4.58, 6.48, 15.4], [1.53, 2.16, 15.4], [-0.73, 2.48, 15.49], [2.33, 6.25, 15.64], [1.73, 8.5, 15.65], [5.25, 4.33, 15.72], [7.84, 0.94, 17.03], [2.19, 3.52, 17.11], [-0.86, 5.12, 17.12], [0.99, 0.85, 17.19], [-1.73, 7.28, 17.28], [4.38, 2.96, 17.28], [0.47, 7.7, 17.36], [5.12, 7.38, 17.43], [5.64, 1.08, 17.44], [1.33, 5.54, 17.52], [5.38, 4.23, 18.83], [1.33, 2.3, 18.9], [8.17, 2.12, 18.91], [2.58, 6.62, 19.07], [4.58, 0.0, 19.15], [-1.53, 4.32, 19.15], [3.53, 2.02, 19.23], [-2.06, 6.52, 19.38], [4.78, 6.34, 19.39], [0.73, 4.41, 19.47], [4.78, 3.1, 20.78], [0.48, 7.56, 20.86], [0.99, 1.26, 20.87], [5.63, 0.94, 20.95], [7.83, 1.36, 21.01], [1.72, 5.68, 21.02], [5.11, 7.78, 21.11], [6.97, 3.52, 21.18], [3.91, 5.13, 21.19], [-1.72, 7.7, 21.26], [0.86, 4.32, 22.58], [4.38, 0.14, 22.65], [3.78, 2.4, 22.66], [6.84, 6.16, 22.81], [1.53, 2.16, 22.89], [4.58, 6.48, 22.89], [2.33, 6.8, 22.98], [8.44, 1.93, 23.12], [-1.33, 4.18, 23.13], [2.19, 0.0, 23.2], [1.73, 5.27, 24.53], [5.24, 7.84, 24.6], [5.24, 0.8, 24.62], [4.05, 5.19, 24.72], [4.39, 2.97, 24.77], [-1.73, 7.28, 24.75], [6.59, 3.4, 24.85], [2.06, 3.05, 24.93], [-0.48, 5.39, 24.94], [7.43, 1.23, 24.99], [4.37, 3.56, 42.58], [0.69, 0.62, 42.65], [0.97, 7.8, 42.73], [2.2, 3.55, 42.57], [1.74, 5.73, 42.42], [7.91, 1.45, 42.41], [-0.35, 5.42, 42.29], [4.05, 5.58, 42.36], [6.53, 3.13, 42.49], [-1.14, 7.49, 42.27], [6.88, 0.14, 41.17], [1.74, 2.03, 41.15], [4.06, 2.2, 41.01], [6.59, 6.38, 40.88], [7.6, 4.4, 40.93], [4.64, 0.04, 40.86], [-0.46, 2.37, 40.72], [2.13, 6.55, 40.48], [4.44, 6.69, 40.58], [-0.63, 8.53, 40.48], [7.42, 1.27, 39.2], [-0.45, 5.42, 39.17], [2.07, 3.07, 39.21], [6.57, 3.4, 39.06], [4.4, 2.98, 38.99], [-1.72, 7.26, 39.01], [4.08, 5.17, 38.96], [5.31, 0.85, 38.84], [5.27, 7.91, 38.82], [1.73, 5.24, 38.8], [2.19, 0.02, 37.55], [-1.29, 4.2, 37.46], [-0.68, 1.98, 37.47], [2.33, 6.83, 37.33], [1.53, 2.17, 37.23], [4.59, 6.49, 37.23], [6.85, 6.15, 37.14], [3.75, 2.36, 37.0], [4.36, 0.14, 37.01], [0.88, 4.32, 36.92], [-1.73, 7.72, 35.69], [3.92, 5.1, 35.65], [6.95, 3.49, 35.64], [5.1, 7.81, 35.53], [7.83, 1.35, 35.47], [1.75, 5.71, 35.47], [5.67, 0.93, 35.41], [0.97, 1.23, 35.3], [0.45, 7.56, 35.3], [4.8, 3.1, 35.25], [0.72, 4.43, 34.02], [4.79, 6.31, 33.93], [-2.08, 6.47, 33.94], [3.51, 2.03, 33.8], [4.59, 0.01, 33.71], [-1.52, 4.33, 33.71], [2.61, 6.64, 33.61], [8.2, 2.18, 33.48], [1.33, 2.34, 33.49], [5.4, 4.23, 33.39], [1.32, 5.56, 32.16], [5.68, 1.1, 32.12], [5.14, 7.43, 32.11], [0.46, 7.72, 32.0], [-1.71, 7.3, 31.95], [4.37, 2.95, 31.95], [1.02, 0.85, 31.89], [-0.82, 5.17, 31.78], [2.2, 3.56, 31.77], [7.85, 0.94, 31.73], [5.24, 4.35, 30.48], [1.76, 8.52, 30.38], [2.37, 6.29, 30.39], [-0.72, 2.51, 30.26], [4.59, 6.5, 30.15], [1.53, 2.16, 30.16], [3.79, 1.83, 30.07], [-2.36, 6.69, 29.93], [7.41, 4.47, 29.93], [6.99, 0.0, 29.84], [4.37, 3.4, 28.6], [0.86, 0.78, 28.55], [0.84, 7.81, 28.55], [2.05, 3.49, 28.43], [1.72, 5.68, 28.37], [7.86, 1.39, 28.38], [-0.46, 5.26, 28.32], [4.03, 5.56, 28.2], [6.56, 3.24, 28.21], [-1.31, 7.42, 28.15], [6.83, 0.1, 26.92], [1.73, 2.0, 26.82], [4.03, 2.16, 26.85], [6.57, 6.34, 26.69], [-1.53, 4.33, 26.58], [4.59, 0.01, 26.6], [-0.44, 2.33, 26.51], [2.08, 6.5, 26.36], [4.38, 6.66, 26.35], [-0.7, 8.56, 26.27]], "relaxed_positions_A": [[0.86, 4.26, 7.67], [4.31, 0.22, 7.86], [3.83, 2.34, 7.74], [6.65, 5.92, 7.89], [1.54, 2.23, 8.04], [4.61, 6.53, 8.07], [2.45, 6.98, 7.93], [-0.66, 1.96, 8.24], [-1.24, 4.17, 8.22], [2.27, 0.02, 8.28], [1.72, 5.35, 9.38], [5.25, 7.83, 9.62], [5.25, 0.82, 9.68], [4.04, 5.23, 9.66], [4.41, 3.0, 9.77], [-1.72, 7.27, 9.69], [6.6, 3.38, 9.91], [2.09, 3.11, 9.96], [-0.47, 5.4, 9.92], [7.48, 1.26, 10.02], [-0.73, 8.54, 11.33], [4.38, 6.63, 11.45], [2.06, 6.44, 11.4], [-0.46, 2.31, 11.6], [-1.51, 4.33, 11.67], [4.58, 0.0, 11.68], [6.59, 6.34, 11.73], [4.05, 2.21, 11.9], [1.74, 2.03, 11.9], [6.85, 0.08, 11.99], [-1.33, 7.42, 13.29], [6.58, 3.24, 13.37], [4.05, 5.59, 13.38], [-0.47, 5.26, 13.45], [1.73, 5.68, 13.53], [7.84, 1.36, 13.53], [2.06, 3.47, 13.62], [0.86, 7.84, 13.69], [0.86, 0.81, 13.7], [4.38, 3.38, 13.78], [3.92, 8.64, 15.08], [7.44, 4.46, 15.16], [-2.33, 6.71, 15.17], [3.78, 1.84, 15.32], [4.58, 6.48, 15.4], [1.53, 2.16, 15.4], [-0.73, 2.48, 15.49], [2.33, 6.25, 15.64], [1.73, 8.5, 15.65], [5.25, 4.33, 15.72], [7.84, 0.94, 17.03], [2.19, 3.52, 17.11], [-0.86, 5.12, 17.12], [0.99, 0.85, 17.19], [-1.73, 7.28, 17.28], [4.38, 2.96, 17.28], [0.47, 7.7, 17.36], [5.12, 7.38, 17.43], [5.64, 1.08, 17.44], [1.33, 5.54, 17.52], [5.38, 4.23, 18.83], [1.33, 2.3, 18.9], [8.17, 2.12, 18.91], [2.58, 6.62, 19.07], [4.58, 0.0, 19.15], [-1.53, 4.32, 19.15], [3.53, 2.02, 19.23], [-2.06, 6.52, 19.38], [4.78, 6.34, 19.39], [0.73, 4.41, 19.47], [4.78, 3.1, 20.78], [0.47, 7.56, 20.86], [0.99, 1.27, 20.86], [5.63, 0.94, 20.94], [7.84, 1.36, 21.02], [1.73, 5.68, 21.02], [5.11, 7.79, 21.1], [6.97, 3.52, 21.17], [3.92, 5.13, 21.19], [-1.73, 7.7, 21.26], [0.86, 4.32, 22.58], [4.38, 0.14, 22.65], [3.79, 2.4, 22.66], [6.84, 6.16, 22.8], [1.53, 2.16, 22.89], [4.58, 6.48, 22.89], [2.33, 6.8, 22.98], [8.44, 1.93, 23.12], [-1.32, 4.18, 23.13], [2.19, 0.01, 23.2], [1.73, 5.26, 24.53], [5.24, 7.83, 24.6], [5.23, 0.8, 24.62], [4.06, 5.2, 24.72], [4.39, 2.97, 24.77], [-1.73, 7.28, 24.75], [6.59, 3.4, 24.85], [2.07, 3.04, 24.93], [-0.48, 5.39, 24.94], [7.43, 1.23, 24.99], [4.37, 3.56, 42.5], [0.69, 0.62, 42.57], [0.97, 7.8, 42.64], [2.21, 3.55, 42.48], [1.74, 5.73, 42.33], [7.92, 1.45, 42.33], [-0.35, 5.42, 42.21], [4.05, 5.58, 42.27], [6.53, 3.13, 42.4], [-1.14, 7.49, 42.19], [6.89, 0.14, 41.09], [1.74, 2.03, 41.07], [4.06, 2.2, 40.93], [6.59, 6.38, 40.79], [7.6, 4.4, 40.85], [4.64, 0.04, 40.78], [-0.46, 2.37, 40.64], [2.13, 6.55, 40.4], [4.44, 6.69, 40.5], [-0.62, 8.53, 40.4], [7.43, 1.27, 39.12], [-0.45, 5.42, 39.09], [2.08, 3.07, 39.13], [6.58, 3.4, 38.98], [4.4, 2.98, 38.91], [-1.71, 7.26, 38.93], [4.08, 5.17, 38.88], [5.31, 0.85, 38.76], [5.27, 7.91, 38.74], [1.73, 5.24, 38.72], [2.19, 0.02, 37.47], [-1.29, 4.2, 37.37], [-0.67, 1.98, 37.38], [2.33, 6.83, 37.25], [1.54, 2.17, 37.15], [4.59, 6.49, 37.15], [6.85, 6.15, 37.06], [3.75, 2.36, 36.92], [4.36, 0.14, 36.93], [0.88, 4.32, 36.84], [-1.73, 7.72, 35.61], [3.92, 5.1, 35.56], [6.95, 3.49, 35.56], [5.1, 7.81, 35.44], [7.84, 1.36, 35.39], [1.75, 5.71, 35.39], [5.67, 0.93, 35.33], [0.97, 1.23, 35.22], [0.45, 7.56, 35.21], [4.8, 3.1, 35.17], [0.72, 4.43, 33.94], [4.79, 6.31, 33.85], [-2.08, 6.48, 33.86], [3.51, 2.03, 33.72], [4.59, 0.01, 33.63], [-1.52, 4.33, 33.62], [2.61, 6.64, 33.53], [8.21, 2.18, 33.39], [1.34, 2.34, 33.4], [5.4, 4.23, 33.31], [1.32, 5.56, 32.08], [5.68, 1.1, 32.04], [5.15, 7.43, 32.03], [0.46, 7.73, 31.92], [-1.71, 7.3, 31.86], [4.37, 2.95, 31.86], [1.02, 0.85, 31.81], [-0.82, 5.17, 31.7], [2.2, 3.56, 31.69], [7.85, 0.94, 31.65], [5.23, 4.35, 30.41], [1.77, 8.52, 30.33], [2.38, 6.31, 30.34], [-0.72, 2.51, 30.19], [4.59, 6.5, 30.1], [1.54, 2.17, 30.1], [3.79, 1.84, 30.02], [-2.36, 6.68, 29.87], [7.41, 4.47, 29.87], [7.0, 0.0, 29.8], [4.37, 3.41, 28.57], [0.87, 0.79, 28.51], [0.84, 7.8, 28.51], [2.07, 3.49, 28.4], [1.73, 5.69, 28.34], [7.87, 1.4, 28.34], [-0.46, 5.27, 28.28], [4.01, 5.57, 28.17], [6.56, 3.24, 28.17], [-1.31, 7.42, 28.12], [6.83, 0.1, 26.9], [1.74, 2.0, 26.81], [4.02, 2.14, 26.84], [6.57, 6.33, 26.68], [-1.52, 4.33, 26.57], [4.59, 0.01, 26.59], [-0.44, 2.35, 26.51], [2.09, 6.52, 26.35], [4.38, 6.66, 26.34], [-0.69, 8.56, 26.27]], "largest_force_eV_per_A": 0.031}, "notes_on_the_results": {"known_limit": "Where our DFT code holds a lanthanide's 4f shell in the core, it uses pslibrary's PAW files with an added f projector. That projector was set by agreement with VASP, so a repeat in VASP isn't wholly independent. ", "warnings": ["In the slab of Lu₂O₃, the elements' potentials have shifted from the bulk's by amounts that differ by 0.30 eV, and their mean places its edges."]}, "run_times": ["structure search with the learned potential PET-MAD and D3 (200 atoms): 853 s on 16 vCPUs (AMD EPYC).", "r²SCAN+rVV10 potentials and edges of a bulk crystal in our DFT code (40 atoms): 9 s on 16 vCPUs (AMD EPYC).", "HSE06 band edges of a bulk crystal in our DFT code (40 atoms): 12 s on 60 vCPUs (AMD EPYC).", "r²SCAN+rVV10 potentials and edges of a bulk crystal in our DFT code (40 atoms): 13 s on 16 vCPUs (AMD EPYC).", "HSE06 band edges of a bulk crystal in our DFT code (40 atoms): 102 s on 60 vCPUs (AMD EPYC).", "r²SCAN+rVV10 relaxation of a slab in our DFT code, 5 runs (100 to 200 atoms): 263 to 3,100 s each on 16 vCPUs (AMD EPYC).", "r²SCAN+rVV10 single point of a slab in our DFT code, 3 runs (200 atoms): 689 to 814 s each on 60 vCPUs (Intel Xeon).", "r²SCAN+rVV10 relaxation of a slab in our DFT code, 2 runs (100 atoms): 52 to 67 s each on 16 vCPUs (AMD EPYC).", "r²SCAN+rVV10 single point of a slab in our DFT code, 2 runs (100 atoms): 109 to 113 s each on 16 vCPUs (AMD EPYC).", "r²SCAN+rVV10 single point of a slab in our DFT code, 2 runs (100 atoms): 194 to 346 s each on 16 vCPUs (AMD EPYC, Intel Xeon)."]}